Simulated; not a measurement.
{"series": "Wet etching by OH⁻, with no further water molecules: Si–OSi(OH)₃, with OH or F on the centre", "what_changes": "the number of F groups on the centre", "about": "These values are gathered from the members' own records, and the series may have further members that aren't given here. A pair of members is compared in the methods that have both. The methods disagree on it if two put it in opposite orders, each by more than any stated margin, and it's otherwise too close to tell if one is within that margin. Signs are counted likewise. A percentage is null where the mean size is within the margin. Agreement between methods doesn't show that they're right.", "quantities": [{"quantity": "the free-energy barrier at 25 °C, in kJ/mol, as the largest rise from the separate reactants, their complex or an intermediate", "methods_and_checks": ["Each cluster is a free molecule, whose name gives the bond that breaks after a dash, or as atoms 1 and 2 of its SMILES, and one step's rate isn't a film's etch rate. The functionals' values are def2-TZVPD single points by PySCF 2.15.1, in SMD water unless another continuum is named, on B3LYP-D4's structures, which a learned potential proposed, and with B3LYP-D4's vibrations. Any CCSD(T) is Psi4 1.11's DLPNO, with MP2's correction to the basis limit and ωB97M-V's solvation. The separate reactants are the cluster alone, and the etchant with its waters, each at 1 mol/L but for water, which is pure. Every method's barrier is along the path whose top is the lowest found by ωB97M-V, though it may start from a minimum beside that path, and every method's highest free energy is on that same path, which needn't be the lowest by the other methods. These calculations missed their check against measurements. ωB97M-V's barriers are 13 kJ/mol (17%) off on average for molecules in water, and order 49 of 53 clearly different pairs rightly, but its differences are about as far off as the measured ones are large. Against films' etch rates it's 27 kJ/mol (30%) off for Si, Ge and their compounds, and 44 (54%) too low for metals' oxides. It orders only 24 of 35 clear pairs of films rightly, and wrongly makes nitride faster than silica in dilute HF, and Ge slower than Si in H₂O₂.", "The continuum alone hydrates a small ion too weakly, so with few waters the separate reactants lie too high, by tens of kJ/mol where there are none, and the levels above them are too low. The barrier can still be much higher, with so little water to carry a proton or hydrate the group that leaves.", "Water's own path also runs in such a bath, so a barrier above water's doesn't mean that this etchant slows the step."], "members": [{"member": "Si(OH)₃–OSi(OH)₃", "note": "Associative.", "ωB97M-V": 38.5, "PBE0-D3(BJ)": 41.9, "r²SCAN-D4": 40.4, "LC-ωPBE-D3(BJ)": 37.1, "CCSD(T)": 41.3, "ωB97M-V in C-PCM": 40.7}, {"member": "Si(OH)₂F–OSi(OH)₃", "note": "Associative.", "ωB97M-V": 38.5, "PBE0-D3(BJ)": 36.9, "r²SCAN-D4": 36.5, "LC-ωPBE-D3(BJ)": 41.9, "CCSD(T)": 37.9, "ωB97M-V in C-PCM": 37.1}, {"member": "SiF₃–OSi(OH)₃", "note": "Associative.", "ωB97M-V": 86.7, "PBE0-D3(BJ)": 84.5, "r²SCAN-D4": 82.5, "LC-ωPBE-D3(BJ)": 91.8, "CCSD(T)": 84.9, "ωB97M-V in C-PCM": 91.3}], "agreement": {"margin": 4.0, "all methods": {"on_each_member's_sign": {"agree": 3, "disagree": 0}, "on_each_pair's_order": {"agree": 2, "disagree": 1}}, "PBE0-D3(BJ) against ωB97M-V": {"on_each_member's_sign": {"agree": 3, "disagree": 0}, "on_each_pair's_order": {"agree": 2, "disagree": 0, "too_close_to_tell": 1}, "mean_difference": -0.133, "mean_absolute_difference_as_percent_of_the_mean_size": 4.4, "mean_absolute_difference_in_changes_between_members_as_percent_of_their_mean_size": 11.6}, "r²SCAN-D4 against ωB97M-V": {"on_each_member's_sign": {"agree": 3, "disagree": 0}, "on_each_pair's_order": {"agree": 2, "disagree": 0, "too_close_to_tell": 1}, "mean_difference": -1.43, "mean_absolute_difference_as_percent_of_the_mean_size": 4.9, "mean_absolute_difference_in_changes_between_members_as_percent_of_their_mean_size": 12.7}, "LC-ωPBE-D3(BJ) against ωB97M-V": {"on_each_member's_sign": {"agree": 3, "disagree": 0}, "on_each_pair's_order": {"agree": 2, "disagree": 0, "too_close_to_tell": 1}, "mean_difference": 2.37, "mean_absolute_difference_as_percent_of_the_mean_size": 6.0, "mean_absolute_difference_in_changes_between_members_as_percent_of_their_mean_size": 13.5}, "CCSD(T) against ωB97M-V": {"on_each_member's_sign": {"agree": 3, "disagree": 0}, "on_each_pair's_order": {"agree": 2, "disagree": 0, "too_close_to_tell": 1}, "mean_difference": 0.133, "mean_absolute_difference_as_percent_of_the_mean_size": 3.2, "mean_absolute_difference_in_changes_between_members_as_percent_of_their_mean_size": 9.5}, "ωB97M-V in C-PCM against ωB97M-V": {"on_each_member's_sign": {"agree": 3, "disagree": 0}, "on_each_pair's_order": {"agree": 2, "disagree": 0, "too_close_to_tell": 1}, "mean_difference": 1.8, "mean_absolute_difference_as_percent_of_the_mean_size": 5.0, "mean_absolute_difference_in_changes_between_members_as_percent_of_their_mean_size": 12.4}}}, {"quantity": "the path's highest free energy above the separate reactants at 25 °C, in kJ/mol", "methods_and_checks": ["Each cluster is a free molecule, whose name gives the bond that breaks after a dash, or as atoms 1 and 2 of its SMILES, and one step's rate isn't a film's etch rate. The functionals' values are def2-TZVPD single points by PySCF 2.15.1, in SMD water unless another continuum is named, on B3LYP-D4's structures, which a learned potential proposed, and with B3LYP-D4's vibrations. Any CCSD(T) is Psi4 1.11's DLPNO, with MP2's correction to the basis limit and ωB97M-V's solvation. The separate reactants are the cluster alone, and the etchant with its waters, each at 1 mol/L but for water, which is pure. Every method's barrier is along the path whose top is the lowest found by ωB97M-V, though it may start from a minimum beside that path, and every method's highest free energy is on that same path, which needn't be the lowest by the other methods. These calculations missed their check against measurements. ωB97M-V's barriers are 13 kJ/mol (17%) off on average for molecules in water, and order 49 of 53 clearly different pairs rightly, but its differences are about as far off as the measured ones are large. Against films' etch rates it's 27 kJ/mol (30%) off for Si, Ge and their compounds, and 44 (54%) too low for metals' oxides. It orders only 24 of 35 clear pairs of films rightly, and wrongly makes nitride faster than silica in dilute HF, and Ge slower than Si in H₂O₂.", "The continuum alone hydrates a small ion too weakly, so with few waters the separate reactants lie too high, by tens of kJ/mol where there are none, and the levels above them are too low. The barrier can still be much higher, with so little water to carry a proton or hydrate the group that leaves.", "Water's own path also runs in such a bath, so a barrier above water's doesn't mean that this etchant slows the step."], "members": [{"member": "Si(OH)₃–OSi(OH)₃", "ωB97M-V": -27.2, "PBE0-D3(BJ)": -30.0, "r²SCAN-D4": -35.5, "LC-ωPBE-D3(BJ)": -25.7, "CCSD(T)": -23.5, "ωB97M-V in C-PCM": -50.6}, {"member": "Si(OH)₂F–OSi(OH)₃", "ωB97M-V": -44.1, "PBE0-D3(BJ)": -46.9, "r²SCAN-D4": -52.2, "LC-ωPBE-D3(BJ)": -41.4, "CCSD(T)": -39.8, "ωB97M-V in C-PCM": -66.5}, {"member": "SiF₃–OSi(OH)₃", "ωB97M-V": -48.3, "PBE0-D3(BJ)": -47.7, "r²SCAN-D4": -54.3, "LC-ωPBE-D3(BJ)": -43.0, "CCSD(T)": -43.6, "ωB97M-V in C-PCM": -72.2}], "agreement": {"margin": 4.0, "all methods": {"on_each_member's_sign": {"agree": 3, "disagree": 0}, "on_each_pair's_order": {"agree": 2, "disagree": 0, "too_close_to_tell": 1}}, "PBE0-D3(BJ) against ωB97M-V": {"on_each_member's_sign": {"agree": 3, "disagree": 0}, "on_each_pair's_order": {"agree": 2, "disagree": 0, "too_close_to_tell": 1}, "mean_difference": -1.67, "mean_absolute_difference_as_percent_of_the_mean_size": 5.2, "mean_absolute_difference_in_changes_between_members_as_percent_of_their_mean_size": 16.1}, "r²SCAN-D4 against ωB97M-V": {"on_each_member's_sign": {"agree": 3, "disagree": 0}, "on_each_pair's_order": {"agree": 2, "disagree": 0, "too_close_to_tell": 1}, "mean_difference": -7.47, "mean_absolute_difference_as_percent_of_the_mean_size": 18.7, "mean_absolute_difference_in_changes_between_members_as_percent_of_their_mean_size": 10.9}, "LC-ωPBE-D3(BJ) against ωB97M-V": {"on_each_member's_sign": {"agree": 3, "disagree": 0}, "on_each_pair's_order": {"agree": 2, "disagree": 0, "too_close_to_tell": 1}, "mean_difference": 3.17, "mean_absolute_difference_as_percent_of_the_mean_size": 7.9, "mean_absolute_difference_in_changes_between_members_as_percent_of_their_mean_size": 18.0}, "CCSD(T) against ωB97M-V": {"on_each_member's_sign": {"agree": 3, "disagree": 0}, "on_each_pair's_order": {"agree": 2, "disagree": 0, "too_close_to_tell": 1}, "mean_difference": 4.23, "mean_absolute_difference_as_percent_of_the_mean_size": 10.6, "mean_absolute_difference_in_changes_between_members_as_percent_of_their_mean_size": 4.7}, "ωB97M-V in C-PCM against ωB97M-V": {"on_each_member's_sign": {"agree": 3, "disagree": 0}, "on_each_pair's_order": {"agree": 3, "disagree": 0}, "mean_difference": -23.2, "mean_absolute_difference_as_percent_of_the_mean_size": 58.3, "mean_absolute_difference_in_changes_between_members_as_percent_of_their_mean_size": 7.1}}}]}